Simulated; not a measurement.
{"material": "Fm-3m Pd(100) on P-3m1 SnSe₂(0001)", "family": "metals on semiconductors and insulators", "design": {"substrate": "SnSe2", "film": "Pd", "fit": 1}, "method": "One abrupt interface between two stoichiometric slabs in vacuum, at 0 K, with the film strained to the substrate. Indices are on the axes of each space group's standard setting. Each crystal was relaxed beforehand in r²SCAN+rVV10 in VASP. The learned potential PET-MAD ranked its faces and endings, and with D3 chose the arrangement, and but for magnetic metals and some other magnets set the film's thinning and inner displacements and each slab's far face, which DFT holds as they are. r²SCAN+rVV10 in our DFT code (PAW, 480 eV, dipole correction) relaxed up to 6 Å on each side of the interface, and the same atoms of each slab alone, for up to three pairs of endings. The values are those of the pair with the highest work of separation less the cost of its two cuts, which is the potential's less what the bare slabs gain in DFT. Band edges are those of the unstrained bulk crystals in HSE06, plus any spin–orbit shift from r²SCAN in VASP, lined up by the atoms' potentials in each slab's middle, and followed to the interface along any field there.", "check_against_measurements": {"summary": "The barriers were compared with published measurements on 249 pairs, whatever face was measured and with a pair's two barriers related by its measured gap, and were 0.45 eV off for electrons and 0.53 for holes (root mean square), with the largest misses on wide gaps. Their differences between two substrates under one metal beat predicting none, though for electrons only narrowly without the gaps of over 5 eV, but those between two metals on one substrate didn't: they were 0.44 eV off against 0.38, though 70% of those measured at 0.2 eV or more had the right sign. The works were compared with those of 62 pairs, mostly from liquid drops on ceramics or glass and then raised by 28% (the median by which the solid metals' calculated surface energies exceed their liquids' measured surface tensions), and were 0.76 J/m² too high on average, most of all on nitrides, SiC and diamond, and their differences were worse than predicting none (1.04 against 0.54 J/m²). The dipole is unchecked. Where two metals' barriers were calculated to differ by 0.65 eV or more, the measured difference was typically a third of that, so a ranking of metals is the calculation's, and may not hold in real contacts. The 25 electron barriers that were calculated at 0.6 eV or less, with 1.5 eV or more for holes, were 0.5 eV too low on average. About a fifth of the library was added after this comparison: most of its magnets, ordered alloys and semimetals, every crystal of over 24 atoms, and those with Pr, Nd or a noble gas. Eleven electron barriers with those metals, seven of them Cr's, were then 0.77 eV off, or 0.43 without Cr on BN, which was 2.2 eV too low. Three more were stopped unfinished.", "properties": {"electron barrier": {"bar": "missed, with an error in a change of substrate of 0.63 eV, against a bar of 0.40 and 1.31 for predicting no change", "least_change_taken_as_resolved": "0.65 eV"}, "hole barrier": {"bar": "missed, with an error in a change of substrate of 0.80 eV, against a bar of 0.40 and 1.71 for predicting no change", "least_change_taken_as_resolved": "0.8 eV"}}, "failed": {"a barrier's change between two metals on one substrate": "an error of 0.44 eV, against a bar of 0.40 and 0.38 for predicting no change", "work of separation": "an error in a change of 1.04 J/m², against a bar of 0.45 and 0.54 for predicting no change"}}, "known_limit": "Against measurements of liquid metals on crystals with a gap, this method's works of separation did worse than predicting no change. They are those of ideal, clean faces, and can be many times the measured ones, above all on diamond, SiC and nitrides.", "warnings": ["Nothing tests how far the two crystals would react in time, or whether this interface could be grown. Other faces, endings or oxygen contents can give very different values."], "caution": "Some of these results are doubtful; see the notes after them.", "substrate": {"formula": "SnSe2", "space_group": "P-3m1", "lattice_lengths_A": [3.835, 3.835, 6.22], "face": "(0001)", "cells_in_the_ending": 1, "outer_planes_before_relaxing": "Se, Sn at 1.6 Å", "on_the_relaxed_bare_face": "each element's outermost atom lies at a depth of 0.0 Å for Se and 1.6 Å for Sn", "hse06_gap_eV": 1.27, "r2scan_rvv10_gap_without_spin_orbit_coupling_eV": 0.89, "spin_orbit_coupling_included": true, "bare_ionisation_energy_eV": 6.45, "bare_electron_affinity_eV": 5.18}, "film": {"formula": "Pd", "space_group": "Fm-3m", "lattice_lengths_A": [3.897, 3.897, 3.897], "face": "(100)", "cells_in_the_ending": 1, "outer_planes_before_relaxing": "Pd, Pd at 1.9 Å", "note": "The lattice lengths are the unstrained crystal's, and the bare levels the strained film's.", "bare_work_function_eV": 5.18}, "fit": "5 cells of Pd(100) on 3 of SnSe₂(0001), with [001] along [11-20], in 38.2 Å² and 66 atoms; the film is strained by +2.2% and −1.6% in the plane and −0.2% along its normal", "values": {"electron_barrier_eV": 0.16, "hole_barrier_eV": 1.1, "work_of_separation_J_per_m2": 2.15, "shortest_distance_across_A": 2.4, "interface_dipole_eV": -0.17}, "standard_errors": {"electron_barrier_eV": 0.2, "hole_barrier_eV": 0.2, "interface_dipole_eV": 0.2}, "definitions": {"electron_barrier_eV": "The substrate's conduction edge less the Fermi level.", "hole_barrier_eV": "The Fermi level less the substrate's valence edge.", "work_of_separation_J_per_m2": "The energy to part the interface into two relaxed slabs, with the film still strained.", "shortest_distance_across_A": "The shortest distance between an atom of the substrate and one of the film.", "interface_dipole_eV": "How far joining raises the film's levels against the substrate's, from where a common vacuum level puts them.", "standard_errors": "Rough allowances for tied endings, a field in a slab, charge in r²SCAN's bands or a semimetal's gap on the k-mesh. They aren't statistical, and leave out the method's own error."}, "search": ["the learned potential PET-MAD, with D3's dispersion, relaxed 32 placings, and has a work of separation of 2.23 J/m² for this one", "SnSe₂ ends, before relaxing and in one cell of its face, in Se, Sn at 1.6 Å"], "other_endings": [], "bonding": "shortest distance across 2.40 Å (Pd–Se, the film's atom first); contacts within 1.17 times their covalent radii and 0.7 Å of both atoms' shortest: Pd–Se 28.8 per nm² at 2.40–2.58 Å", "structure": {"cell_A": [[3.834, 0.0, 0.0], [-1.917, 9.962, 0.0], [0.0, 0.0, 48.0]], "symbols": "Se Sn Se Se Sn Se Se Sn Se Se Sn Se Se Sn Se Se Sn Se Se Sn Se Se Sn Se Se Sn Se Se Sn Se Se Sn Se Se Sn Se Pd Pd Pd Pd Pd Pd Pd Pd Pd Pd Pd Pd Pd Pd Pd Pd Pd Pd Pd Pd Pd Pd Pd Pd Pd Pd Pd Pd Pd Pd", "substrate_atoms": 36, "positions_from_the_learned_potential_A": [[1.92, 1.11, 7.14], [0.01, 0.0, 8.71], [0.0, 2.22, 10.28], [1.92, 1.11, 13.32], [0.0, 0.0, 14.89], [0.0, 2.21, 16.47], [1.92, 1.11, 19.54], [0.0, 0.0, 21.11], [0.0, 2.21, 22.69], [1.93, 1.09, 25.76], [0.01, 0.06, 27.4], [1.97, 1.87, 29.75], [0.01, 4.43, 7.14], [1.93, 3.32, 8.71], [1.92, 5.54, 10.28], [0.0, 4.43, 13.32], [1.92, 3.32, 14.89], [1.92, 5.53, 16.47], [0.0, 4.43, 19.54], [1.92, 3.32, 21.11], [1.92, 5.53, 22.69], [-0.0, 4.44, 25.48], [1.92, 3.42, 27.07], [1.95, 5.57, 29.58], [1.92, 7.75, 7.14], [0.01, 6.64, 8.71], [0.0, 8.86, 10.28], [1.92, 7.75, 13.32], [0.0, 6.64, 14.89], [0.0, 8.86, 16.47], [1.92, 7.75, 19.54], [0.0, 6.64, 21.11], [0.0, 8.86, 22.69], [1.93, 7.85, 25.75], [0.01, 6.6, 27.13], [0.04, 8.51, 29.41], [1.97, 1.88, 40.86], [0.05, 1.88, 38.95], [1.97, 1.88, 37.02], [0.05, 1.87, 35.12], [1.97, 1.89, 33.21], [0.05, 1.89, 31.26], [1.97, 5.86, 40.86], [0.05, 5.86, 38.95], [1.97, 5.86, 37.02], [0.05, 5.88, 35.08], [1.97, 5.88, 33.09], [0.04, 5.82, 31.12], [0.05, 3.87, 40.86], [1.97, 3.87, 38.95], [0.05, 3.87, 37.02], [1.97, 3.89, 35.11], [0.05, 3.9, 33.21], [1.96, 3.82, 31.22], [-1.87, 9.85, 40.86], [0.05, 9.85, 38.95], [-1.87, 9.85, 37.02], [0.05, 9.82, 35.1], [-1.87, 9.8, 33.21], [0.05, 9.91, 31.31], [0.05, 7.85, 40.86], [1.97, 7.85, 38.95], [0.05, 7.86, 37.02], [1.97, 7.83, 35.07], [0.05, 7.84, 33.07], [1.96, 7.83, 30.87]], "relaxed_positions_A": [[1.92, 1.11, 7.14], [0.01, 0.0, 8.71], [0.0, 2.22, 10.28], [1.92, 1.11, 13.32], [0.0, 0.0, 14.89], [0.0, 2.21, 16.47], [1.92, 1.11, 19.54], [0.0, 0.0, 21.11], [0.0, 2.21, 22.69], [1.93, 1.04, 25.71], [0.02, 0.02, 27.38], [1.97, 1.89, 29.85], [0.01, 4.43, 7.14], [1.93, 3.32, 8.71], [1.92, 5.54, 10.28], [0.0, 4.43, 13.32], [1.92, 3.32, 14.89], [1.92, 5.53, 16.47], [0.0, 4.43, 19.54], [1.92, 3.32, 21.11], [1.92, 5.53, 22.69], [0.0, 4.42, 25.44], [1.92, 3.37, 27.02], [1.95, 5.64, 29.69], [1.92, 7.75, 7.14], [0.01, 6.64, 8.71], [0.0, 8.86, 10.28], [1.92, 7.75, 13.32], [0.0, 6.64, 14.89], [0.0, 8.86, 16.47], [1.92, 7.75, 19.54], [0.0, 6.64, 21.11], [0.0, 8.86, 22.69], [1.93, 7.79, 25.78], [0.01, 6.53, 27.18], [0.03, 8.58, 29.3], [1.96, 1.87, 40.93], [0.05, 1.87, 39.02], [1.96, 1.87, 37.09], [0.05, 1.86, 35.18], [1.97, 1.87, 33.25], [0.05, 1.9, 31.34], [1.96, 5.86, 40.93], [0.05, 5.86, 39.02], [1.96, 5.86, 37.09], [0.05, 5.89, 35.16], [1.96, 5.9, 33.17], [0.04, 5.83, 31.23], [0.05, 3.86, 40.93], [1.96, 3.86, 39.02], [0.05, 3.87, 37.09], [1.97, 3.89, 35.18], [0.05, 3.9, 33.3], [1.96, 3.85, 31.32], [-1.87, 9.84, 40.93], [0.05, 9.84, 39.02], [-1.87, 9.84, 37.09], [0.05, 9.81, 35.16], [-1.87, 9.79, 33.23], [0.05, 9.89, 31.31], [0.05, 7.85, 40.93], [1.96, 7.85, 39.02], [0.05, 7.85, 37.09], [1.96, 7.84, 35.14], [0.04, 7.86, 33.1], [1.96, 7.84, 30.84]], "largest_force_eV_per_A": 0.025}, "notes_on_the_results": {"warnings": ["The Fermi level has reached r²SCAN's own conduction band, whose carriers hold it back, so the barriers are less sure. The edges are read just behind the relaxed atoms.", "The joined cell has rearranged, moving an atom of Se in SnSe₂ by 2.2 Å, and another search could end elsewhere.", "The crystals have begun to react or mix, and the values include that. These atoms have lost at least half of their shortest bonds to their own crystal, and are bonded to the other: 1 Se of SnSe₂ (from Sn to Pd)."]}, "run_times": ["structure search with the learned potential PET-MAD and D3 (66 atoms): 145 s on 16 vCPUs (AMD EPYC).", "r²SCAN+rVV10 potentials and edges of a bulk crystal in our DFT code (3 atoms): 5 s on 16 vCPUs (Intel Xeon).", "HSE06 band edges of a bulk crystal in our DFT code (3 atoms): 6 s on 16 vCPUs (AMD EPYC).", "r²SCAN+rVV10 relaxation of a slab in our DFT code, 3 runs (30 to 66 atoms): 21 to 177 s each on 16 vCPUs (AMD EPYC).", "r²SCAN+rVV10 single point of a slab in our DFT code, 3 runs (30 to 66 atoms): 56 to 160 s each on 16 vCPUs (AMD EPYC)."]}